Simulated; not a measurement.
{"series": "Single impacts of Ar at 25 eV on amorphous Al₂O₃, along the normal, aimed at a point 0.1 Å from the highest atom of the first element in the host's formula", "what_changes": "the surface's ending or coverage, and with it the atoms at the aim", "about": "These values are gathered from the members' own records, and the series may have further members that aren't given here. A pair of members is compared in the methods that have both. The methods disagree on it if two put it in opposite orders, each by more than any stated margin, and it's otherwise too close to tell if one is within that margin. Signs are counted likewise. A percentage is null where the mean size is within the margin. Agreement between methods doesn't show that they're right.", "quantities": [{"quantity": "the share of its energy that the projectile takes away, in %", "methods_and_checks": ["Each value is from one trajectory of a neutral atom into a slab at rest, by Born–Oppenheimer dynamics in VASP in the functional that is named. It hasn't been checked against measurements. The periodic cells are small, which can change what leaves and the damage. Such cells were tested against much larger ones with Ar, on a learned potential. Where either cell lost an atom off its top, both lost as many in about 70%. The counts of broken bonds differed by 28% of their mean. Bonds are judged by distance."], "members": [{"member": "a rearranged form of amorphous Al₂O₃ with F", "note": "In r²SCAN: The Ar is reflected, and keeps 1.15 eV (4.6% of its energy). Nothing else leaves within 238 fs. Once relaxed, atoms of the slab that have moved by over 1 Å: 1 Al and 1 F (the deepest began level with the host's top). The furthest move is 2.64 Å. Bonds between its remaining atoms that are broken: 2 Al–F. New ones: 2 Al–F (1.70 to 1.79 Å).", "r²SCAN": 4.6}, {"member": "bare amorphous Al₂O₃", "note": "In r²SCAN: The Ar is reflected, and keeps 1.33 eV (5.3% of its energy). Nothing else leaves within 195 fs. Once relaxed, atoms of the slab that have moved by over 1 Å: none. The furthest move is 0.92 Å. Bonds between its remaining atoms that are broken: 1 Al–O. New ones: 3 Al–O (1.84 to 1.96 Å).", "r²SCAN": 5.3}]}, {"quantity": "the projectile's greatest depth beneath the top layer of Al atoms, in Å", "methods_and_checks": ["Each value is from one trajectory of a neutral atom into a slab at rest, by Born–Oppenheimer dynamics in VASP in the functional that is named. It hasn't been checked against measurements. That layer's height is the one above which the slab at rest has about one such atom per 30 Å²."], "members": [{"member": "a rearranged form of amorphous Al₂O₃ with F", "note": "Its highest Al, which is bonded to 3 O and 1 F, lies 0.9 Å above that layer, and its highest atom of any kind 2.3 Å.", "r²SCAN": -2.16}, {"member": "bare amorphous Al₂O₃", "note": "Its highest Al, which is bonded to 3 O, lies 0.8 Å above that layer, and its highest atom of any kind 1.3 Å.", "r²SCAN": -1.96}]}, {"quantity": "the greatest kinetic energy of any of the slab's atoms, in eV", "methods_and_checks": ["Each value is from one trajectory of a neutral atom into a slab at rest, by Born–Oppenheimer dynamics in VASP in the functional that is named. It hasn't been checked against measurements."], "members": [{"member": "a rearranged form of amorphous Al₂O₃ with F", "r²SCAN": 12.47}, {"member": "bare amorphous Al₂O₃", "r²SCAN": 15.64}]}, {"quantity": "the potential energy at the step with the greatest force on the projectile, in eV", "methods_and_checks": ["Single points in VASP on structures from one r²SCAN trajectory for each member, counted from the slab at rest and the projectile far away. All the methods share those structures, and what an impact leaves is partly chance, so their agreement doesn't make a jump between members a trend. No such energy has been checked against a measurement."], "members": [{"member": "a rearranged form of amorphous Al₂O₃ with F", "r²SCAN": 6.68, "r²SCAN+rVV10": 6.59, "PBEsol": 6.3, "RPBE": 7.0}, {"member": "bare amorphous Al₂O₃", "r²SCAN": 13.21, "r²SCAN+rVV10": 13.08, "PBEsol": 12.79, "RPBE": 13.91}], "agreement": {"margin": 0.2, "all methods": {"on_each_member's_sign": {"agree": 2, "disagree": 0}, "on_each_pair's_order": {"agree": 1, "disagree": 0}}, "r²SCAN+rVV10 against r²SCAN": {"on_each_member's_sign": {"agree": 2, "disagree": 0}, "on_each_pair's_order": {"agree": 1, "disagree": 0}, "mean_difference": -0.11, "mean_absolute_difference_as_percent_of_the_mean_size": 1.1, "mean_absolute_difference_in_changes_between_members_as_percent_of_their_mean_size": 0.6}, "PBEsol against r²SCAN": {"on_each_member's_sign": {"agree": 2, "disagree": 0}, "on_each_pair's_order": {"agree": 1, "disagree": 0}, "mean_difference": -0.4, "mean_absolute_difference_as_percent_of_the_mean_size": 4.0, "mean_absolute_difference_in_changes_between_members_as_percent_of_their_mean_size": 0.6}, "RPBE against r²SCAN": {"on_each_member's_sign": {"agree": 2, "disagree": 0}, "on_each_pair's_order": {"agree": 1, "disagree": 0}, "mean_difference": 0.51, "mean_absolute_difference_as_percent_of_the_mean_size": 5.1, "mean_absolute_difference_in_changes_between_members_as_percent_of_their_mean_size": 5.8}}}, {"quantity": "the lasting energy of the relaxed slab and of all that left it, in eV", "methods_and_checks": ["Single points in VASP on structures from one r²SCAN trajectory for each member, counted from the slab at rest and the projectile far away. All the methods share those structures, and what an impact leaves is partly chance, so their agreement doesn't make a jump between members a trend. No such energy has been checked against a measurement. The periodic cells are small, which can change what leaves and the damage. Such cells were tested against much larger ones with Ar, on a learned potential. Where either cell lost an atom off its top, both lost as many in about 70%. The counts of broken bonds differed by 28% of their mean. Bonds are judged by distance."], "members": [{"member": "a rearranged form of amorphous Al₂O₃ with F", "r²SCAN": 1.4, "r²SCAN+rVV10": 1.4, "PBEsol": 1.28, "RPBE": 1.15}, {"member": "bare amorphous Al₂O₃", "r²SCAN": 0.46, "r²SCAN+rVV10": 0.43, "PBEsol": 0.36, "RPBE": 0.53}], "agreement": {"margin": 0.3, "all methods": {"on_each_member's_sign": {"agree": 2, "disagree": 0}, "on_each_pair's_order": {"agree": 1, "disagree": 0}}, "r²SCAN+rVV10 against r²SCAN": {"on_each_member's_sign": {"agree": 2, "disagree": 0}, "on_each_pair's_order": {"agree": 1, "disagree": 0}, "mean_difference": -0.015, "mean_absolute_difference_as_percent_of_the_mean_size": 1.6, "mean_absolute_difference_in_changes_between_members_as_percent_of_their_mean_size": 3.2}, "PBEsol against r²SCAN": {"on_each_member's_sign": {"agree": 2, "disagree": 0}, "on_each_pair's_order": {"agree": 1, "disagree": 0}, "mean_difference": -0.11, "mean_absolute_difference_as_percent_of_the_mean_size": 11.8, "mean_absolute_difference_in_changes_between_members_as_percent_of_their_mean_size": 2.1}, "RPBE against r²SCAN": {"on_each_member's_sign": {"agree": 2, "disagree": 0}, "on_each_pair's_order": {"agree": 1, "disagree": 0}, "mean_difference": -0.09, "mean_absolute_difference_as_percent_of_the_mean_size": 17.2, "mean_absolute_difference_in_changes_between_members_as_percent_of_their_mean_size": 34.0}}}]}